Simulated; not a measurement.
{"formula": "ScCm2TaO7", "space_group": "Imma", "property": "magnetic ground state among collinear orders", "method": {"name": "r²SCAN", "program": "dft", "known_error": "On compounds of Ce, Yb and the actinides in our tests, it told rightly whether a magnet has a net moment or is an antiferromagnet in 29 of 41, and gave moments to 30 of 43 that have no magnetic order."}, "notes": ["The moments are spins alone, and a site's is that within a sphere whose radius is about 0.4 of its atom's shortest bond.", "A label such as Cm1 counts that element's sites, in the structure's order.", "The values with spin–orbit coupling rest on a further run, with no atom moved and the spins started along c. All the others leave it out.", "Nearly all the compounds of Cm from which the hull is built are copies of like elements' compounds, so a missing competing phase is likelier than usual.", "In a wide-gap oxide of Ti, V, Nb, Ta, Mo or W, the gap in r²SCAN is typically 0 to 15% below the measured edge of absorption, by our tests.", "With spin–orbit coupling a gap in r²SCAN is usually too narrow, so it needn't be nearer the real one than the gap without."], "caution": "Some of these results are doubtful; see the notes after them.", "values": {"magnetic_order": "antiferromagnetic", "kind_of_order_is_decided_in_this_method": true, "net_moment_μB_per_formula_unit": 0.0, "site_moments_μB": {"Cm1": [6.37, -6.37], "Cm2": [6.29, -6.29]}, "with_spin_orbit": {"sizes_of_spin_moments_μB": {"Cm": 6.15}}, "without_it_on_the_same_k_points": {"sizes_of_spin_moments_μB": {"Cm": 6.33}}, "list_of_orders": [{"order": "spins opposed in half of the Cm2–Cm2 pairs at 3.70 Å, 3/4 of the Cm1–Cm2 pairs at 3.72 Å and half of the Cm1–Cm1 pairs at 6.43 Å", "energy_meV_per_magnetic_atom": -18.2}, {"order": "spins opposed in all of the Cm2–Cm2 pairs at 3.70 Å, half of the Cm1–Cm2 pairs at 3.72 Å and none of the Cm1–Cm1 pairs at 6.43 Å", "energy_meV_per_magnetic_atom": -18.2}, {"order": "the ground state's order (spins opposed in all of the Cm2–Cm2 pairs at 3.70 Å, half of the Cm1–Cm2 pairs at 3.72 Å and all of the Cm1–Cm1 pairs at 6.43 Å)", "energy_meV_per_magnetic_atom": -18.1}, {"order": "parallel spins", "energy_meV_per_magnetic_atom": 0}]}, "structure": {"cell": {"a": 7.402, "b": 7.503, "c": 10.527}, "sites": [["Sc", "4c", 0.25, 0.25, 0.25], ["Cm", "4a", 0, 0, 0], ["Cm", "4d", 0.25, 0.25, 0.75], ["Ta", "4b", 0, 0, 0.5], ["O", "4e", 0, 0.25, 0.1554], ["O", "4e", 0, 0.25, 0.5646], ["O", "4e", 0, 0.25, 0.8717], ["O", "16j", 0.1967, 0.034, 0.3752]], "relaxed_in": "r²SCAN", "starting_structure": "a guess, made by putting other elements into another crystal's structure, with its cell estimated from like compounds, by learned potentials and a fit to DFT's volumes"}, "ground_state": {"method": "r²SCAN", "program": "dft", "energy_above_hull_meV_per_atom": 11}, "notes_on_the_results": {"notes": ["By their coarse meshes of k-points, the list's energies can be several meV off.", "Spins are opposed in all of the Cm2–Cm2 pairs at 3.70 Å and in half of the Cm1–Cm2 pairs at 3.72 Å. The spins form alternating (110) layers, 2.6 Å apart.", "This is the lowest state found from 11 collinear starts. The list's distances and energies, per Cm, are from rougher runs with fewer k-points, on the structure relaxed from parallel spins. With the full k-points, and relaxed only where that promised a gain, this state lies 18.0 meV per Cm below parallel spins. Relaxing this order promised next to no gain, so its structure is the one to which the parallel start relaxed. The order that is lowest in the list has no final run to set against this one, so the pattern of the opposed spins is in doubt. The list leaves out further states, from −18.0 up."]}}